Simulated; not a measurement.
{"formula": "KCePo2", "space_group": "R-3m", "property": "a calculation that gave no result", "of": {"calculation": "an absorption spectrum", "settings": {"gap": "HSE06", "wavelength": 589, "thickness": 500}}, "method": {"name": "an absorption spectrum, for the crystal as relaxed in r²SCAN+rVV10", "program": "dft"}, "notes": ["The remaining notes are on the crystal's structure and ground state.", "Nearly all the compounds of Po from which the hull is built are copies of like elements' compounds, so a missing competing phase is likelier than usual.", "r²SCAN leaves the 4f electron of trivalent Ce at the Fermi level, which can make an insulator a metal. A partly filled 4f shell has several states in r²SCAN, and a calculation can end in one that is up to 0.1 eV per atom above the lowest.", "r²SCAN+rVV10 can choose the wrong magnetic order, or give one to a crystal that really has none."], "caution": "The crystal's structure or ground state is in some doubt; see the notes after the results.", "structure": {"cell": {"a": 4.735, "c": 24.758}, "sites": [["K", "3a", 0, 0, 0], ["Ce", "3b", 0, 0, 0.5], ["Po", "6c", 0, 0, 0.2403]], "relaxed_in": "r²SCAN+rVV10", "starting_structure": "a guess, made by putting other elements into another crystal's structure, with its cell estimated from like compounds, by learned potentials and a fit to DFT's volumes"}, "ground_state": {"method": "r²SCAN+rVV10", "program": "dft", "energy_above_hull_meV_per_atom": 0, "magnetic_order": "antiferromagnetic", "kind_of_order_is_decided_in_this_method": false}, "notes_on_the_results": {"notes": ["The electrons settled in another state when the spectrum was calculated.", "The remaining notes are on the crystal's structure and ground state.", "The magnetic order is undecided, since the states that were compared may fill their orbitals differently.", "Beside the open 4f shell of trivalent Ce, the gap in r²SCAN+rVV10 usually opens at the 4f levels, and one of this size was typically a third of HSE06's in our tests."]}, "run_times": {"this_calculation": ["r²SCAN+rVV10 single point with independent-particle optics (8 atoms, 128 k-points, 1 k-point for the optics, 39 empty bands, spin-polarised): 1.9 min on 16 vCPUs (Intel Xeon)."]}}